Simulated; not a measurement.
{"material": "AlN with Sr on 16.7% of the cation sites and Hf on 16.7% of the cation sites, stress-free", "wanted": "its permittivity, stiffness and piezoelectric constants", "series": ["AlN with 8 X on cation sites and 8 Hf on cation sites, in a cell of 48 formula units, stress-free: the element X changes", "AlN with 8 Sr on cation sites and 8 X on cation sites, in a cell of 48 formula units, stress-free: the element X changes", "AlN with n Sr on cation sites and n Hf on cation sites, in a cell of 48 formula units, stress-free: the number n changes"], "method": "Plane-wave PAW DFT, at 0 K, in a neutral periodic cell of 48 formula units, Al32Sr8Hf8N48, with a smooth cutoff centred at 570 eV. Structures were searched with the learned potential PET-MAD, and relaxed on the forces of r²SCAN+rVV10. The cations are in one fixed quasi-random arrangement. The cell's a and c are relaxed, and it keeps its hexagonal shape.", "phases": {"wurtzite": {"not_found": "It had 1 of its 24 columns turn over. It ended with a mean buckling of 0.59 Å, 0 columns flat, and its atoms 0.24 Å rms sideways from their sites."}}, "run_times": ["one phase's search with PET-MAD, and its r²SCAN+rVV10 relaxations, 2 runs (96 atoms): 234 to 448 s each on 8 vCPUs (Intel Xeon)."]}